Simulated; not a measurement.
{"subject": "Diffusion of Al along the Σ7 (21-30)[0001] symmetric tilt boundary of Ru (hcp)", "series": ["Solutes and the host's own atoms diffusing along the Σ7 (21-30)[0001] symmetric tilt boundary of Ru (hcp), in which the moving element changes", "Diffusion of Al along grain boundaries of Ru (hcp), in which the boundary changes", "Diffusion of Al along the Σ7 (21-30)[0001] symmetric tilt boundary of metals, in which the host changes"], "method": "Plane-wave PAW r²SCAN, at a cutoff of 450 eV, with no spin–orbit coupling, zero-point energy, tunnelling or entropy. The periodic cell has 108 sites and one defect, 8.3 Å from its images. Its size is fixed, as are the atoms at its second boundary, 12.2 Å away. The perfect crystal's cell has 96 sites, and meshes that are about as dense. A learned potential proposed the defect's forms and the hops between them, some of several atoms at once, within about 4.5 Å of the boundary. An optimiser of ours then relaxed on r²SCAN's forces the forms that might be lowest, and the forms and saddles of the lowest routes, aiming at 0.03 eV/Å, on 6 k-points and with a Gaussian smearing of 0.25 eV. Those runs had no spin. It passed by those of the host's hops that the potential, corrected by the case's DFT results, put about 0.3 eV or more under their route's top. Hops in which atoms pass from site to site in a ring round the cell were left out. Each relaxed hop was traced from end to end, in steps that move no atom by more than about 1 Å, so a short one may have no points but its ends and its top. No frequencies were calculated. Each energy is a single point on 39 k-points, with a search for lower electronic states, extrapolated from a smearing of 0.15 eV. There the program solves a few k-points and interpolates to the rest, and the search's trials take a coarser mesh. The other methods are such single points on r²SCAN's deciding structures, on 39 k-points, scaled to their own volume of Ru: PBEsol (360 eV, lengths × 0.9954) and RPBE (360 eV, lengths × 1.0116). Lengths, charges and moments are r²SCAN's. A route is a chain of hops that carries Al on without end, at least partly along the named direction, and its migration barrier is its highest point over that defect's lowest form. A guest and its vacancy or extra atom travel together, within about half the cell's width, so routes on which they part are left out. Each activation energy counts from the lowest state in its own cell, so where the boundary binds the mover it can have a higher one than the crystal and still carry more. An activation energy adds the cost of forming that defect from the lowest state of Al in the same cell, with the host's atoms taken from or given to the perfect crystal.", "known_errors": "In random cases without a gap, a second search, twice as hard and on another potential, changed the easiest direction's value by 0.03 eV on average (2% of the mean value), and by over 0.1 eV in 4 of 32, and the other direction's by 0.02 eV on average (1% of the mean value), and by over 0.1 eV in 3 of 32. In tests, mostly of metals' grain boundaries, a new search in a cell of about twice the area changed the easiest direction's value by 0.15 eV on average (8% of the mean value), and by over 0.1 eV in 7 of 12, and the other direction's by 0.13 eV on average (6% of the mean value), and by over 0.1 eV in 3 of 11. One ordered boundary or interface at 0 K isn't a real one, which is more disordered and has many routes.", "lab_check": "This sort missed its lab check, of activation energies in metals. Differences between guests in one metal were off by 0.41 eV, or 148% of their measured size. Differences between metals' self-diffusion were off by 0.50 eV, or 54% of their measured size. Most guests' measurements are of the triple product, which includes segregation, and were compared with the route's top over the guest in the perfect crystal. The median of three of our higher-energy boundaries stood for a polycrystal. Each was taken in its easiest direction, though a real polycrystal needs the harder ones too.", "clean_boundary": {"method": "r²SCAN", "crystal": "hcp", "sigma": 7, "disorientation_deg": 21.79, "energy_J_m2": 1.841, "excess_volume_A": 0.29, "work_of_separation_J_m2": 5.22, "roomiest_hole_radius_A": 2.02, "roomiest_hole_radius_in_the_bulk_A": 1.89, "repeat_in_coincidence_cells": 1, "found_by": "A search of 1,330 trials on interatomic potentials, ranked by the learned PET-MAD, varied the grains' slide, the boundary's number of atoms and its repeat, at the crystal's composition. r²SCAN relaxed the lowest candidates, and this is the lowest of those that ended soundly, or the simplest that ties with it."}, "doubts": ["Some of these results are doubtful; see the notes after them."], "in_the_perfect_crystal": [{"defect": "Al on a site", "searched": {"PET-MAD": {"starts": 5, "forms": 1}, "r²SCAN": {"forms": 1}}, "forms": [{"form": "A", "Al": {"neighbours_A": {"Ru": [2.66, 2.66, 2.67, 2.67, 2.67, 2.67, 2.72, 2.72, 2.72, 2.72, 2.72, 2.72]}, "next_atom_beyond_those_A": 3.78, "Voronoi_volume_A3": 13.8, "from_the_nearest_Ru_site_A": 0.0, "Bader_charge_e": 2.05}, "over_the_lowest_form_eV": {"r²SCAN": 0.0}}], "lowest_form_over_the_lowest_state_of_Al_here_eV": {"r²SCAN": 0.0, "PBEsol": 0.0, "RPBE": 0.0}}, {"defect": "Al in place of Ru, with one Ru vacancy", "searched": {"PET-MAD": {"starts": 40, "forms": 11, "paths": 29}, "r²SCAN": {"forms": 8, "paths": 3, "further_tops_looked_at": 2}}, "forms": [{"form": "A", "Al": {"neighbours_A": {"Ru": [2.63, 2.63, 2.67, 2.67, 2.69, 2.71, 2.71, 2.71, 2.71, 2.75, 2.76]}, "next_atom_beyond_those_A": 3.73, "Voronoi_volume_A3": 15.0, "from_the_nearest_Ru_site_A": 0.06, "Bader_charge_e": 1.97}, "emptiest_Ru_site_before_it_was_emptied": {"neighbours_A": {"Ru": [2.64, 2.64, 2.64, 2.64, 2.64, 2.64, 2.7, 2.7, 2.7, 2.7, 2.7, 2.7]}, "next_atom_beyond_those_A": 3.78, "Voronoi_volume_A3": 13.5}, "nearest_atom_to_that_site_now_A": 2.58, "Al_to_that_A": 2.58, "over_the_lowest_form_eV": {"r²SCAN": 0.0}}, {"form": "B", "Al": {"neighbours_A": {"Ru": [2.65, 2.65, 2.65, 2.65, 2.68, 2.68, 2.68, 2.73, 2.73, 2.75, 2.79]}, "next_atom_beyond_those_A": 3.73, "Voronoi_volume_A3": 15.0, "from_the_nearest_Ru_site_A": 0.04, "Bader_charge_e": 1.96}, "emptiest_Ru_site_before_it_was_emptied": {"neighbours_A": {"Ru": [2.64, 2.64, 2.64, 2.64, 2.64, 2.64, 2.7, 2.7, 2.7, 2.7, 2.7, 2.7]}, "next_atom_beyond_those_A": 3.78, "Voronoi_volume_A3": 13.5}, "nearest_atom_to_that_site_now_A": 2.61, "Al_to_that_A": 2.66, "over_the_lowest_form_eV": {"r²SCAN": 0.08}}], "lowest_form_over_the_lowest_state_of_Al_here_eV": {"r²SCAN": 2.63, "PBEsol": 2.81, "RPBE": 2.46}, "main_hops": [{"hop": 1, "between_forms": ["B", "B"], "atoms_that_move_A": [["Al", 2.62]], "Al_at_the_top": {"neighbours_A": {"Ru": [2.37, 2.44, 2.44, 2.53, 2.86, 2.86, 2.86, 2.86]}, "next_atom_beyond_those_A": 3.48, "Voronoi_volume_A3": 16.9, "Bader_charge_e": 2.01}, "top_over_its_two_ends_eV": {"r²SCAN": [0.86, 0.86]}, "top_over_the_lowest_form_eV": {"r²SCAN": 0.94}}, {"hop": 2, "between_forms": ["B", "B"], "atoms_that_move_A": [["Ru", 2.73]], "Ru_at_the_top": {"neighbours_A": {"Al": [2.4], "Ru": [2.45, 2.45, 2.56, 2.8, 2.8, 2.8, 2.81]}, "next_atom_beyond_those_A": 3.44, "Voronoi_volume_A3": 16.8, "Bader_charge_e": -0.35}, "top_over_its_two_ends_eV": {"r²SCAN": [2.04, 2.04]}, "top_over_the_lowest_form_eV": {"r²SCAN": 2.12}}, {"hop": 3, "between_forms": ["A", "B"], "atoms_that_move_A": [["Ru", 2.63]], "Ru_at_the_top": {"neighbours_A": {"Ru": [2.42, 2.47, 2.47], "Al": [2.46]}, "next_atom_beyond_those_A": 2.91, "Voronoi_volume_A3": 17.3, "Bader_charge_e": -0.31}, "top_over_its_two_ends_eV": {"r²SCAN": [2.12, 2.04]}, "top_over_the_lowest_form_eV": {"r²SCAN": 2.12}}], "lowest_route_in_any_direction": {"hops_in_a_repeat": 5, "repeat_A": 2.7, "highest_hop": 3, "migration_barrier_eV": {"r²SCAN": 2.12, "PBEsol": 2.23, "RPBE": 1.97}}}, {"defect": "Al as an interstitial, or on a site beside an interstitial Ru atom", "not_calculated": "The learned potential put this defect's forms, and any routes that it found, over 1 eV above another's."}], "at_the_boundary": [{"defect": "Al on a site", "searched": {"PET-MAD": {"starts": 35, "forms": 19}, "r²SCAN": {"forms": 4}}, "forms": [{"form": "A", "Al": {"height_A": 0.7, "neighbours_A": {"Ru": [2.66, 2.69, 2.72, 2.82, 2.83, 2.89, 2.89, 2.92, 2.92, 3.0, 3.0, 3.21, 3.32]}, "next_atom_beyond_those_A": 3.42, "Voronoi_volume_A3": 16.8, "from_the_nearest_Ru_site_A": 0.32, "Bader_charge_e": 1.72}, "over_the_lowest_form_eV": {"r²SCAN": 0.0}}, {"form": "B", "Al": {"height_A": 0.67, "neighbours_A": {"Ru": [2.38, 2.45, 2.52, 2.61, 2.61, 2.63, 2.65, 2.65, 2.77]}, "next_atom_beyond_those_A": 3.18, "Voronoi_volume_A3": 13.9, "from_the_nearest_Ru_site_A": 0.14, "Bader_charge_e": 2.05}, "over_the_lowest_form_eV": {"r²SCAN": 0.05}}], "lowest_form_over_the_lowest_state_of_Al_here_eV": {"r²SCAN": 0.0, "PBEsol": 0.0, "RPBE": 0.0}}, {"defect": "Al in place of Ru, with one Ru vacancy", "searched": {"PET-MAD": {"starts": 292, "forms": 274, "paths": 502}, "r²SCAN": {"forms": 19, "paths": 15, "further_tops_looked_at": 7}}, "forms": [{"form": "A", "Al": {"height_A": 0.7, "neighbours_A": {"Ru": [2.35, 2.39, 2.47, 2.57, 2.57, 2.61, 2.61, 2.66, 2.76]}, "next_atom_beyond_those_A": 3.19, "Voronoi_volume_A3": 13.4, "from_the_nearest_Ru_site_A": 0.14, "Bader_charge_e": 2.08}, "emptiest_Ru_site_before_it_was_emptied": {"height_A": 0.61, "neighbours_A": {"Ru": [2.38, 2.41, 2.55, 2.62, 2.62, 2.65, 2.65, 2.69, 2.91, 3.07, 3.07]}, "next_atom_beyond_those_A": 3.51, "Voronoi_volume_A3": 14.0}, "nearest_atom_to_that_site_now_A": 2.11, "Al_to_that_A": 4.26, "over_the_lowest_form_eV": {"r²SCAN": 0.0}}, {"form": "B", "Al": {"height_A": 1.39, "neighbours_A": {"Ru": [2.56, 2.61, 2.62, 2.74, 2.74, 2.76, 2.8, 2.8, 2.8, 2.92, 3.24]}, "next_atom_beyond_those_A": 3.69, "Voronoi_volume_A3": 16.5, "from_the_nearest_Ru_site_A": 0.41, "Bader_charge_e": 1.87}, "emptiest_Ru_site_before_it_was_emptied": {"height_A": 0.61, "neighbours_A": {"Ru": [2.38, 2.41, 2.55, 2.62, 2.62, 2.65, 2.65, 2.69, 2.91, 3.07, 3.07]}, "next_atom_beyond_those_A": 3.51, "Voronoi_volume_A3": 14.0}, "nearest_atom_to_that_site_now_A": 2.0, "Al_to_that_A": 2.0, "over_the_lowest_form_eV": {"r²SCAN": 0.45}}, {"form": "C", "Al": {"height_A": 0.63, "neighbours_A": {"Ru": [2.36, 2.45, 2.55, 2.58, 2.58, 2.64, 2.7, 2.71, 2.81, 2.9, 2.91]}, "next_atom_beyond_those_A": 3.45, "Voronoi_volume_A3": 13.4, "from_the_nearest_Ru_site_A": 0.03, "Bader_charge_e": 2.08}, "emptiest_Ru_site_before_it_was_emptied": {"height_A": 1.77, "neighbours_A": {"Ru": [2.38, 2.56, 2.58, 2.58, 2.59, 2.6, 2.66, 2.66, 2.75, 2.75, 2.88]}, "next_atom_beyond_those_A": 3.57, "Voronoi_volume_A3": 13.3}, "nearest_atom_to_that_site_now_A": 2.12, "Al_to_that_A": 4.89, "over_the_lowest_form_eV": {"r²SCAN": 0.53}}, {"form": "D", "Al": {"height_A": 0.57, "neighbours_A": {"Ru": [2.62, 2.63, 2.63, 2.63, 2.63, 2.66, 2.7, 2.7, 2.76, 2.81, 2.89, 2.9]}, "next_atom_beyond_those_A": 3.66, "Voronoi_volume_A3": 14.1, "from_the_nearest_Ru_site_A": 0.02, "Bader_charge_e": 1.99}, "emptiest_Ru_site_before_it_was_emptied": {"height_A": 0.61, "neighbours_A": {"Ru": [2.38, 2.41, 2.55, 2.62, 2.62, 2.65, 2.65, 2.69, 2.91, 3.07, 3.07]}, "next_atom_beyond_those_A": 3.51, "Voronoi_volume_A3": 14.0}, "nearest_atom_to_that_site_now_A": 2.06, "Al_to_that_A": 4.66, "over_the_lowest_form_eV": {"r²SCAN": 0.97}}, {"form": "E", "Al": {"height_A": 2.07, "neighbours_A": {"Ru": [2.6, 2.63, 2.66, 2.7, 2.7, 2.72, 2.74, 2.75, 2.76, 2.76, 2.81]}, "next_atom_beyond_those_A": 3.39, "Voronoi_volume_A3": 15.2, "from_the_nearest_Ru_site_A": 0.12, "Bader_charge_e": 1.95}, "emptiest_Ru_site_before_it_was_emptied": {"height_A": 1.97, "neighbours_A": {"Ru": [2.56, 2.6, 2.62, 2.62, 2.63, 2.63, 2.63, 2.65, 2.65, 2.65, 2.9]}, "next_atom_beyond_those_A": 3.69, "Voronoi_volume_A3": 13.7}, "nearest_atom_to_that_site_now_A": 2.4, "Al_to_that_A": 2.55, "over_the_lowest_form_eV": {"r²SCAN": 1.7}}, {"form": "F", "Al": {"height_A": 2.0, "neighbours_A": {"Ru": [2.49, 2.55, 2.61, 2.64, 2.65, 2.66, 2.72, 2.73, 2.77, 2.78]}, "next_atom_beyond_those_A": 3.61, "Voronoi_volume_A3": 15.2, "from_the_nearest_Ru_site_A": 0.12, "Bader_charge_e": 2.0}, "emptiest_Ru_site_before_it_was_emptied": {"height_A": 2.08, "neighbours_A": {"Ru": [2.64, 2.64, 2.65, 2.65, 2.67, 2.69, 2.71, 2.71, 2.71, 2.74, 2.77, 2.79]}, "next_atom_beyond_those_A": 3.6, "Voronoi_volume_A3": 13.9}, "nearest_atom_to_that_site_now_A": 2.55, "Al_to_that_A": 2.55, "over_the_lowest_form_eV": {"r²SCAN": 1.81}}, {"form": "G", "Al": {"height_A": 0.56, "neighbours_A": {"Ru": [2.65, 2.65, 2.66, 2.66, 2.68, 2.7, 2.71, 2.72, 2.84, 2.91, 2.93]}, "next_atom_beyond_those_A": 3.64, "Voronoi_volume_A3": 15.7, "from_the_nearest_Ru_site_A": 0.07, "Bader_charge_e": 1.89}, "emptiest_Ru_site_before_it_was_emptied": {"height_A": 2.08, "neighbours_A": {"Ru": [2.64, 2.64, 2.65, 2.65, 2.67, 2.69, 2.71, 2.71, 2.71, 2.74, 2.77, 2.79]}, "next_atom_beyond_those_A": 3.6, "Voronoi_volume_A3": 13.9}, "nearest_atom_to_that_site_now_A": 2.59, "Al_to_that_A": 2.68, "over_the_lowest_form_eV": {"r²SCAN": 1.95}}], "lowest_form_over_the_lowest_state_of_Al_here_eV": {"r²SCAN": 0.83, "PBEsol": 0.96, "RPBE": 0.81}, "main_hops": [{"hop": 1, "between_forms": ["C", "B"], "atoms_that_move_A": [["Ru", 2.6], ["Ru", 2.57], ["Al", 2.02]], "Al_at_the_top": {"height_A": 0.46, "neighbours_A": {"Ru": [2.49, 2.53, 2.58, 2.59, 2.65, 2.68, 2.73, 2.74, 2.76, 2.78, 2.86]}, "next_atom_beyond_those_A": 3.49, "Voronoi_volume_A3": 13.9, "Bader_charge_e": 2.04}, "top_over_its_two_ends_eV": {"r²SCAN": [1.29, 1.36]}, "top_over_the_lowest_form_eV": {"r²SCAN": 1.82}}, {"hop": 2, "between_forms": ["F", "E"], "atoms_that_move_A": [["Al", 2.45]], "Al_at_the_top": {"height_A": 1.98, "neighbours_A": {"Ru": [2.4, 2.47, 2.48, 2.52, 2.62]}, "next_atom_beyond_those_A": 2.98, "Voronoi_volume_A3": 17.0, "Bader_charge_e": 1.99}, "top_over_its_two_ends_eV": {"r²SCAN": [0.56, 0.67]}, "top_over_the_lowest_form_eV": {"r²SCAN": 2.37}}, {"hop": 3, "between_forms": ["G", "D"], "atoms_that_move_A": [["Ru", 2.65], ["Ru", 2.15]], "Ru_at_the_top": {"height_A": 1.75, "neighbours_A": {"Ru": [2.43, 2.46, 2.46, 2.68, 2.85, 2.85, 2.88, 2.89], "Al": [2.6]}, "next_atom_beyond_those_A": 3.44, "Voronoi_volume_A3": 15.6, "Bader_charge_e": -0.28}, "top_over_its_two_ends_eV": {"r²SCAN": [0.63, 1.61]}, "top_over_the_lowest_form_eV": {"r²SCAN": 2.58}}], "lowest_route_along_[0001]": {"hops_in_a_repeat": 8, "repeat_A": {"[0001]": 4.26, "[4-510]": 0.0}, "highest_hop": 1, "migration_barrier_eV": {"r²SCAN": 1.82, "PBEsol": 1.92, "RPBE": 1.7}}, "lowest_route_along_[4-510]": {"hops_in_a_repeat": 17, "repeat_A": {"[0001]": 0.0, "[4-510]": 7.15}, "highest_hop": 3, "migration_barrier_eV": {"r²SCAN": 2.58, "PBEsol": 2.72, "RPBE": 2.39}}}, {"defect": "Al as an interstitial, or on a site beside an interstitial Ru atom", "searched": {"PET-MAD": {"starts": 200, "forms": 94, "paths": 1528}, "r²SCAN": {"forms": 53, "paths": 19, "further_tops_looked_at": 44}}, "forms": [{"form": "A", "Al": {"height_A": 0.72, "neighbours_A": {"Ru": [2.25, 2.3, 2.41, 2.53, 2.53, 2.59, 2.59, 2.62, 2.62]}, "next_atom_beyond_those_A": 3.37, "Voronoi_volume_A3": 12.2, "from_the_nearest_Ru_site_A": 1.74, "Bader_charge_e": 2.07}, "over_the_lowest_form_eV": {"r²SCAN": 0.0}}, {"form": "B", "Al": {"height_A": 1.88, "neighbours_A": {"Ru": [2.25, 2.32, 2.43, 2.48, 2.55, 2.59, 2.64, 2.67, 2.72]}, "next_atom_beyond_those_A": 3.31, "Voronoi_volume_A3": 12.7, "from_the_nearest_Ru_site_A": 0.92, "Bader_charge_e": 2.06}, "Ru_atom_farthest_off_a_site": {"height_A": 0.35, "neighbours_A": {"Al": [2.25], "Ru": [2.49, 2.54, 2.55, 2.59, 2.63, 2.64, 2.66, 2.75]}, "next_atom_beyond_those_A": 3.25, "Voronoi_volume_A3": 14.0, "from_the_nearest_Ru_site_A": 1.36}, "Al_to_that_A": 2.25, "host_atoms_well_off_their_sites": 1, "over_the_lowest_form_eV": {"r²SCAN": 0.02}}, {"form": "C", "Al": {"height_A": 1.87, "neighbours_A": {"Ru": [2.48, 2.52, 2.53, 2.53, 2.55, 2.61, 2.65, 2.68, 2.75, 2.85]}, "next_atom_beyond_those_A": 3.21, "Voronoi_volume_A3": 13.9, "from_the_nearest_Ru_site_A": 0.17, "Bader_charge_e": 2.09}, "Ru_atom_farthest_off_a_site": {"height_A": 0.62, "neighbours_A": {"Ru": [2.27, 2.33, 2.39, 2.49], "Al": [2.52]}, "next_atom_beyond_those_A": 2.88, "Voronoi_volume_A3": 14.3, "from_the_nearest_Ru_site_A": 1.26}, "Al_to_that_A": 2.52, "host_atoms_well_off_their_sites": 3, "over_the_lowest_form_eV": {"r²SCAN": 0.03}}, {"form": "D", "Al": {"height_A": 0.97, "neighbours_A": {"Ru": [2.65, 2.66, 2.71, 2.71, 2.71, 2.71, 2.75, 2.75, 2.77, 2.8, 2.8, 2.83, 3.16]}, "next_atom_beyond_those_A": 3.78, "Voronoi_volume_A3": 14.4, "from_the_nearest_Ru_site_A": 0.17, "Bader_charge_e": 1.95}, "Ru_atom_farthest_off_a_site": {"height_A": 0.58, "neighbours_A": {"Ru": [2.23, 2.38, 2.4, 2.52, 2.54]}, "next_atom_beyond_those_A": 2.8, "Voronoi_volume_A3": 14.3, "from_the_nearest_Ru_site_A": 1.23}, "Al_to_that_A": 2.8, "host_atoms_well_off_their_sites": 2, "over_the_lowest_form_eV": {"r²SCAN": 0.1}}, {"form": "E", "Al": {"height_A": 1.12, "neighbours_A": {"Ru": [2.53, 2.55, 2.6, 2.65, 2.68, 2.72, 2.74, 2.86, 2.96, 2.97, 3.13]}, "next_atom_beyond_those_A": 3.59, "Voronoi_volume_A3": 15.6, "from_the_nearest_Ru_site_A": 0.17, "Bader_charge_e": 1.9}, "Ru_atom_farthest_off_a_site": {"height_A": 0.53, "neighbours_A": {"Ru": [2.16, 2.43, 2.56, 2.56, 2.61, 2.61, 2.62, 2.65], "Al": [2.55]}, "next_atom_beyond_those_A": 3.45, "Voronoi_volume_A3": 13.0, "from_the_nearest_Ru_site_A": 1.53}, "Al_to_that_A": 2.55, "host_atoms_well_off_their_sites": 1, "over_the_lowest_form_eV": {"r²SCAN": 0.3}}, {"form": "F", "Al": {"height_A": 0.61, "neighbours_A": {"Ru": [2.3, 2.34, 2.35, 2.56, 2.56, 2.74, 2.76, 2.78]}, "next_atom_beyond_those_A": 3.08, "Voronoi_volume_A3": 14.0, "from_the_nearest_Ru_site_A": 1.31, "Bader_charge_e": 2.08}, "host_atoms_well_off_their_sites": 1, "over_the_lowest_form_eV": {"r²SCAN": 0.32}}], "lowest_form_over_the_lowest_state_of_Al_here_eV": {"r²SCAN": 1.41, "PBEsol": 1.51, "RPBE": 1.35}, "main_hops": [{"hop": 1, "between_forms": ["A", "F"], "atoms_that_move_A": [["Al", 1.92], ["Ru", 1.47]], "Al_at_the_top": {"height_A": 0.47, "neighbours_A": {"Ru": [2.22, 2.28, 2.3, 2.47, 2.57, 2.64, 2.64, 2.8, 2.89]}, "next_atom_beyond_those_A": 3.56, "Voronoi_volume_A3": 12.8, "Bader_charge_e": 2.04}, "top_over_its_two_ends_eV": {"r²SCAN": [1.05, 0.73]}, "top_over_the_lowest_form_eV": {"r²SCAN": 1.05}}, {"hop": 2, "between_forms": ["F", "F"], "atoms_that_move_A": [["Al", 1.9], ["Ru", 1.3], ["Ru", 1.3]], "Al_at_the_top": {"height_A": 0.58, "neighbours_A": {"Ru": [2.2, 2.2, 2.45, 2.53, 2.55, 2.56, 2.56]}, "next_atom_beyond_those_A": 3.1, "Voronoi_volume_A3": 12.7, "Bader_charge_e": 2.01}, "top_over_its_two_ends_eV": {"r²SCAN": [0.75, 0.75]}, "top_over_the_lowest_form_eV": {"r²SCAN": 1.07}}, {"hop": 3, "between_forms": ["D", "E"], "atoms_that_move_A": [["Ru", 2.75], ["Al", 2.45], ["Ru", 2.35], ["Ru", 1.29]], "Al_at_the_top": {"height_A": 1.37, "neighbours_A": {"Ru": [2.29, 2.36, 2.43, 2.51, 2.53, 2.74, 2.85, 2.98]}, "next_atom_beyond_those_A": 3.41, "Voronoi_volume_A3": 15.0, "Bader_charge_e": 2.0}, "top_over_its_two_ends_eV": {"r²SCAN": [3.29, 3.08]}, "top_over_the_lowest_form_eV": {"r²SCAN": 3.39}}], "lowest_route_along_[0001]": {"hops_in_a_repeat": 3, "repeat_A": {"[0001]": 4.26, "[4-510]": 0.0}, "highest_hop": 2, "migration_barrier_eV": {"r²SCAN": 1.07, "PBEsol": 1.1, "RPBE": 0.99}}, "lowest_route_along_[4-510]": {"highest_hop": 3, "migration_barrier_eV": {"r²SCAN": 3.39, "PBEsol": 3.64, "RPBE": 3.16}}}], "result": {"in the perfect crystal": {"carried_in_r²SCAN_by": "Al in place of Ru, with one Ru vacancy", "activation_energy_eV": {"r²SCAN": 4.75, "PBEsol": 5.04, "RPBE": 4.43}}, "along [0001]": {"carried_in_r²SCAN_by": "Al as an interstitial, or on a site beside an interstitial Ru atom", "activation_energy_eV": {"r²SCAN": 2.48, "PBEsol": 2.6, "RPBE": 2.34}}, "along [4-510]": {"carried_in_r²SCAN_by": "Al in place of Ru, with one Ru vacancy", "activation_energy_eV": {"r²SCAN": 3.41, "PBEsol": 3.68, "RPBE": 3.2}}, "segregation_energy_eV_negative_if_bound": {"r²SCAN": -0.75, "PBEsol": -0.85, "RPBE": -0.72}, "easiest_top_over_the_lowest_state_in_the_perfect_crystal_eV": {"r²SCAN": 1.73, "PBEsol": 1.76, "RPBE": 1.62}, "easiest_direction_less_the_perfect_crystal_eV": {"r²SCAN": -2.27, "PBEsol": -2.43, "RPBE": -2.1}, "agreement": "The methods agree on the sign. In r²SCAN, PBEsol and RPBE the activation energy is lower along the boundary. They span 0.33 eV, or 14% of the largest.", "with_the_segregation_energy_counted": {"about": "That difference plus the segregation energy is the change in the activation energy of the flux of Al, while it's dilute and in equilibrium with the perfect crystal. A strongly bound one soon fills its sites, and then gains less.", "easiest_direction_less_the_perfect_crystal_eV": {"r²SCAN": -3.02, "PBEsol": -3.28, "RPBE": -2.81}, "agreement": "The methods agree on the sign. In r²SCAN, PBEsol and RPBE that flux has a lower activation energy along the boundary. They span 0.47 eV, or 14% of the largest."}, "log10_rates": {"about": "The common logarithm of (kT/h) exp(−E/kT), per second, with that activation energy as E. The prefactor is assumed, and entropies and correlation are left out, so it may be off by a few powers of ten.", "at_100_C": {"easiest direction": {"r²SCAN": -20.6, "PBEsol": -22.2, "RPBE": -18.7, "spread": 3.5}, "perfect crystal": {"r²SCAN": -51.3, "PBEsol": -55.2, "RPBE": -46.9, "spread": 8.3}}, "at_400_C": {"easiest direction": {"r²SCAN": -5.4, "PBEsol": -6.3, "RPBE": -4.4, "spread": 1.9}, "perfect crystal": {"r²SCAN": -22.4, "PBEsol": -24.6, "RPBE": -20.0, "spread": 4.6}}}}, "structures": {"of": "Al as an interstitial, or on a site beside an interstitial Ru atom, at the boundary, relaxed in r²SCAN", "cell_A": [[4.2623, 7.1544, 0.0], [-4.2623, 7.1544, 0.0], [0.0, 0.0, 24.4834]], "boundary_at_z_A": 12.24, "symbols": "Ru Ru Ru Ru Ru Ru Ru Ru Ru Ru Ru Ru Ru Ru Ru Ru Ru Ru Ru Ru Ru Ru Ru Ru Ru Ru Ru Ru Ru Ru Ru Ru Ru Ru Ru Ru Ru Ru Ru Ru Ru Ru Ru Ru Ru Ru Ru Ru Ru Ru Ru Ru Ru Ru Ru Ru Ru Ru Ru Ru Ru Ru Ru Ru Ru Ru Ru Ru Ru Ru Ru Ru Ru Ru Ru Ru Ru Ru Ru Ru Ru Ru Ru Ru Ru Ru Ru Ru Ru Ru Ru Ru Ru Ru Ru Ru Ru Ru Ru Ru Ru Ru Ru Ru Ru Ru Ru Ru Al", "lowest_form_A": [[1.07, 2.71, 0.56], [3.2, 4.31, 0.59], [1.07, 0.13, 0.99], [3.2, 1.68, 1.77], [1.07, 2.33, 22.51], [3.2, 6.45, 23.43], [1.07, 4.99, 23.68], [3.2, 1.66, 23.88], [1.07, 9.87, 0.56], [3.2, 11.46, 0.59], [1.07, 7.28, 0.99], [3.2, 8.84, 1.77], [1.07, 9.48, 22.51], [3.2, 13.6, 23.43], [1.07, 12.14, 23.68], [3.2, 8.81, 23.88], [1.07, 4.81, 2.05], [3.2, 6.3, 2.32], [1.06, 2.23, 3.11], [3.2, 3.78, 3.28], [1.07, 6.84, 3.81], [3.2, 1.2, 4.25], [1.07, 4.28, 4.75], [3.2, 5.82, 5.0], [1.06, 1.72, 5.69], [3.2, 3.25, 5.95], [1.06, 6.33, 6.48], [3.2, 0.71, 6.81], [1.06, 3.77, 7.41], [3.2, 5.31, 7.64], [1.05, 1.22, 8.33], [3.2, 2.73, 8.62], [1.08, 5.81, 9.08], [3.2, 0.22, 9.32], [1.07, 3.23, 10.11], [3.2, 4.75, 10.22], [0.97, 0.7, 11.12], [3.2, 2.2, 11.38], [1.18, 5.44, 11.62], [3.2, 4.4, 12.84], [1.07, 2.83, 12.84], [3.2, 7.0, 13.28], [1.09, 5.46, 14.04], [3.2, 2.35, 14.39], [1.03, 0.86, 14.7], [3.2, 4.93, 15.41], [1.06, 3.39, 15.59], [3.2, 0.34, 16.26], [1.07, 5.96, 16.57], [3.2, 2.87, 17.06], [1.06, 1.34, 17.34], [3.2, 5.44, 18.02], [1.06, 3.9, 18.26], [3.2, 0.83, 18.82], [1.07, 6.45, 19.2], [3.2, 3.38, 19.72], [1.06, 1.85, 19.95], [3.2, 5.92, 20.67], [1.06, 4.39, 20.94], [3.2, 1.32, 21.38], [1.07, 6.96, 21.82], [3.2, 3.9, 22.41], [1.07, 11.97, 2.05], [3.2, 13.45, 2.32], [1.07, 9.38, 3.11], [3.2, 10.94, 3.28], [1.06, 13.99, 3.81], [3.2, 8.35, 4.26], [1.07, 11.44, 4.75], [3.2, 12.98, 5.0], [1.07, 8.88, 5.69], [3.2, 10.4, 5.95], [1.07, 13.48, 6.48], [3.2, 7.85, 6.87], [1.07, 10.93, 7.41], [3.2, 12.46, 7.64], [1.08, 8.37, 8.33], [3.2, 9.88, 8.61], [1.06, 12.97, 9.08], [3.2, 7.32, 9.48], [1.06, 10.38, 10.11], [3.2, 11.87, 10.2], [1.16, 7.86, 11.12], [3.2, 9.4, 11.39], [0.96, 12.59, 11.62], [3.2, 11.62, 12.82], [1.06, 9.98, 12.84], [3.19, 14.17, 13.75], [1.04, 12.61, 14.04], [3.2, 9.51, 14.34], [1.1, 8.02, 14.7], [3.2, 12.09, 15.4], [1.08, 10.55, 15.59], [3.2, 7.47, 16.15], [1.06, 13.11, 16.57], [3.2, 10.02, 17.06], [1.08, 8.49, 17.34], [3.2, 12.59, 18.02], [1.07, 11.06, 18.26], [3.2, 7.97, 18.8], [1.06, 13.61, 19.2], [3.2, 10.53, 19.72], [1.07, 9.0, 19.95], [3.2, 13.07, 20.67], [1.07, 11.55, 20.94], [3.2, 8.47, 21.37], [1.07, 14.12, 21.82], [3.2, 11.06, 22.42], [-1.06, 6.73, 11.52]], "top_of_the_easiest_route_A": [[1.07, 2.71, 0.56], [3.2, 4.31, 0.59], [1.07, 0.13, 0.99], [3.2, 1.68, 1.77], [1.07, 2.33, 22.51], [3.2, 6.45, 23.43], [1.07, 4.99, 23.68], [3.2, 1.66, 23.88], [1.07, 9.87, 0.56], [3.2, 11.46, 0.59], [1.07, 7.28, 0.99], [3.2, 8.84, 1.77], [1.07, 9.48, 22.51], [3.2, 13.6, 23.43], [1.07, 12.14, 23.68], [3.2, 8.81, 23.88], [1.07, 4.82, 2.05], [3.2, 6.3, 2.32], [1.07, 2.25, 3.1], [3.2, 3.79, 3.27], [1.07, 6.86, 3.8], [3.2, 1.22, 4.25], [1.07, 4.31, 4.73], [3.2, 5.84, 4.99], [1.07, 1.74, 5.66], [3.2, 3.28, 5.94], [1.06, 6.36, 6.48], [3.21, 0.72, 6.84], [1.06, 3.82, 7.39], [3.19, 5.34, 7.63], [1.06, 1.27, 8.19], [3.2, 2.79, 8.62], [1.06, 5.86, 9.09], [3.23, 0.23, 9.45], [1.07, 3.32, 10.07], [3.21, 4.83, 10.24], [1.06, 0.74, 10.63], [3.2, 2.28, 11.35], [1.06, 5.42, 11.62], [3.24, 4.49, 12.83], [1.07, 3.03, 12.85], [2.85, 7.06, 12.87], [1.07, 5.43, 14.04], [3.21, 2.33, 14.33], [1.07, 0.81, 15.01], [3.21, 4.89, 15.42], [1.07, 3.37, 15.6], [3.23, 0.29, 16.21], [1.07, 5.92, 16.56], [3.2, 2.86, 17.05], [1.07, 1.33, 17.45], [3.19, 5.42, 18.03], [1.07, 3.89, 18.28], [3.21, 0.8, 18.81], [1.07, 6.43, 19.2], [3.2, 3.36, 19.73], [1.07, 1.82, 19.97], [3.2, 5.91, 20.68], [1.07, 4.38, 20.95], [3.2, 1.31, 21.38], [1.07, 6.95, 21.82], [3.2, 3.9, 22.42], [1.07, 11.97, 2.05], [3.2, 13.46, 2.32], [1.07, 9.4, 3.1], [3.2, 10.95, 3.27], [1.07, 14.01, 3.79], [3.19, 8.37, 4.25], [1.07, 11.46, 4.74], [3.2, 13.0, 5.0], [1.06, 8.9, 5.69], [3.2, 10.43, 5.94], [1.06, 13.52, 6.46], [3.18, 7.88, 6.84], [1.06, 10.95, 7.39], [3.2, 12.49, 7.64], [1.06, 8.42, 8.32], [3.19, 9.95, 8.62], [1.07, 13.03, 9.04], [3.16, 7.38, 9.45], [1.06, 10.44, 10.1], [3.19, 11.98, 10.24], [1.06, 7.96, 11.08], [3.19, 9.44, 11.35], [1.07, 12.66, 11.58], [3.16, 11.64, 12.83], [1.07, 10.04, 12.83], [3.54, 14.21, 12.87], [1.07, 12.68, 14.06], [3.19, 9.48, 14.33], [1.07, 8.0, 14.6], [3.18, 12.04, 15.42], [1.07, 10.5, 15.57], [3.16, 7.44, 16.21], [1.07, 13.09, 16.6], [3.19, 10.01, 17.05], [1.07, 8.48, 17.33], [3.2, 12.57, 18.03], [1.07, 11.03, 18.28], [3.18, 7.95, 18.81], [1.07, 13.59, 19.22], [3.2, 10.51, 19.73], [1.07, 8.98, 19.94], [3.2, 13.06, 20.68], [1.07, 11.54, 20.95], [3.19, 8.47, 21.38], [1.07, 14.11, 21.83], [3.2, 11.05, 22.42], [-3.2, 7.73, 12.82]]}, "notes_on_the_results": {"doubts": ["For Al in place of Ru, with one Ru vacancy, at the boundary: its highest hop along [0001] moves 3 atoms at once, by 7.2 Å in all, in a cell only 8.3 Å wide, so its barrier may depend on that width.", "For Al as an interstitial, or on a site beside an interstitial Ru atom, at the boundary: its highest hop along [4-510] moves 4 atoms at once, by 8.8 Å in all, in a cell only 8.3 Å wide, so its barrier may depend on that width."]}, "run_times": ["search for forms and paths on the learned potential PET-MAD, 28 runs (95 to 109 atoms): 2 to 2,809 s each on 8 vCPUs (AMD EPYC, Intel Xeon).", "search for forms and paths on the learned potential PET-MAD, 2 runs (107 to 109 atoms): 1,810 to 4,698 s each on 16 vCPUs (AMD EPYC).", "force constants on the learned potential PET-MAD, from which DFT's optimiser starts, 24 runs (107 to 109 atoms): 28 to 196 s each on 8 vCPUs (AMD EPYC, Intel Xeon).", "r²SCAN relaxations of forms, paths and saddles in the DFT code, 29 runs (107 to 109 atoms): 20 to 308 s each on one H100.", "r²SCAN single point, with a search for lower electronic states, in the DFT code, 2 runs (108 atoms): 736 to 821 s each on 16 vCPUs (Intel Xeon 6975P-C).", "PBEsol stresses of the perfect crystal, for its lattice, in the DFT code (2 atoms): 13 s on 16 vCPUs (AMD EPYC).", "PBEsol single point, with a search for lower electronic states, in the DFT code, 16 runs (95 to 109 atoms): 238 to 807 s each on 8 vCPUs (AMD EPYC, AMD EPYC 9755, Intel Xeon).", "RPBE stresses of the perfect crystal, for its lattice, in the DFT code (2 atoms): 13 s on 16 vCPUs (AMD EPYC).", "RPBE single point, with a search for lower electronic states, in the DFT code, 16 runs (95 to 109 atoms): 251 to 797 s each on 8 vCPUs (AMD EPYC, AMD EPYC 9755, Intel Xeon).", "r²SCAN single point, with a search for lower electronic states, in the DFT code, 19 runs (107 to 109 atoms): 35 to 44 s each on one H100.", "r²SCAN single point, with a search for lower electronic states, in the DFT code (108 atoms): 37 s on one H200.", "r²SCAN relaxations of forms, paths and saddles in the DFT code, 12 runs (95 to 96 atoms): 205 to 770 s each on 8 vCPUs (AMD EPYC 9755, Intel Xeon Platinum 8488C).", "r²SCAN single point, with a search for lower electronic states, in the DFT code, 7 runs (95 to 96 atoms): 676 to 1,257 s each on 8 vCPUs (AMD EPYC, AMD EPYC 9755)."]}